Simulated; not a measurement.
{"material": "amorphous Si₈₂Al₁₈ oxide", "family": "silicate, aluminate and oxynitride glasses", "design": {"Al": 18, "Mg": 0, "Sr": 0, "La": 0, "Y": 0, "Sc": 0, "Ta": 0, "Ti": 0, "nitrogen": 0}, "nominal_atomic_percent": {"Si": 28.18, "Al": 6.19, "O": 65.64}, "method": "One small cell of this glass, which a learned potential quenched from the melt. r²SCAN in the DFT code relaxed the atoms without spin, in a cell whose volume the potential had set, and HSE06 was run on the result. A gap lies between a cell's highest filled and lowest empty levels at Γ, so tail and defect states count. The formation energy is from the elements' crystals and O₂ and N₂ molecules, with no correction. The quench is many orders of magnitude faster than any real melt's, and the glass has no hydrogen or pores, so a deposited film may be denser or lighter. This composition may crystallise or unmix when it is really melted.", "check_against_measurements": "None of these values has been checked against measurements.", "atoms_in_the_cell": {"Al": 6, "O": 53, "Si": 22}, "shows_crystalline_order": false, "formation_energy_ev_per_atom": -2.928, "r2scan_gap_ev": 5.111, "hse06_gap_ev": 6.205, "relaxation": {"converged": true, "steps": 5, "energy_change_ev": -0.084, "largest_force_left_ev_per_angstrom": 0.026}, "structure_from_the_learned_potential": {"cubic_cell_side_angstrom": 10.605, "positions_angstrom": {"Al": [[5.616, 5.572, 3.526], [3.691, 1.276, 1.064], [5.615, 3.105, 2.706], [0.387, 10.316, 4.752], [3.392, 8.854, 0.937], [2.344, 3.108, 9.892]], "O": [[1.901, 5.285, 2.159], [6.217, 5.904, 9.974], [1.008, 6.528, 5.384], [10.03, 0.515, 6.313], [9.803, 6.179, 9.169], [8.096, 8.144, 2.362], [7.678, 10.06, 6.735], [8.53, 5.392, 2.017], [1.085, 0.176, 8.358], [3.58, 10.303, 2.138], [10.538, 0.852, 3.569], [3.99, 5.425, 0.543], [10.487, 7.079, 2.057], [3.221, 3.348, 8.429], [6.296, 3.576, 8.57], [4.759, 1.625, 2.76], [8.991, 2.853, 2.833], [10.388, 8.754, 4.731], [2.757, 9.451, 10.038], [7.973, 8.093, 8.504], [6.051, 9.794, 3.015], [3.082, 3.09, 1.026], [1.746, 0.147, 5.723], [1.506, 6.164, 8.002], [0.995, 4.189, 9.797], [4.792, 7.982, 0.42], [5.732, 1.411, 7.052], [7.143, 1.242, 9.4], [7.071, 9.723, 0.508], [5.952, 9.695, 8.778], [4.994, 0.724, 0.104], [1.327, 6.646, 10.558], [2.384, 7.9, 1.961], [4.328, 4.346, 2.952], [8.114, 1.183, 4.712], [5.332, 6.352, 4.963], [5.9, 8.123, 6.751], [2.566, 4.646, 6.162], [5.935, 6.333, 2.039], [3.583, 2.296, 5.996], [9.532, 7.182, 6.724], [9.148, 6.547, 4.234], [8.144, 2.093, 7.203], [7.704, 5.586, 7.798], [3.351, 7.199, 6.433], [6.783, 3.29, 1.433], [8.345, 0.253, 2.332], [4.502, 0.11, 4.969], [5.12, 5.714, 7.561], [6.77, 4.168, 3.688], [3.573, 0.231, 7.75], [1.187, 2.485, 6.986], [2.525, 1.334, 10.162]], "Si": [[2.106, 6.16, 6.507], [0.937, 0.884, 6.916], [4.725, 0.059, 3.347], [9.019, 6.828, 2.639], [9.025, 1.3, 3.339], [6.308, 5.187, 8.519], [4.945, 6.857, 6.422], [6.883, 8.99, 7.687], [4.313, 0.916, 6.429], [8.778, 6.752, 8.065], [5.277, 6.476, 0.579], [0.752, 5.736, 9.369], [1.364, 6.751, 1.56], [6.267, 0.033, 10.056], [6.768, 2.124, 8.094], [8.405, 0.813, 6.259], [7.9, 3.971, 2.409], [2.668, 3.246, 6.932], [10.18, 7.269, 5.265], [3.269, 4.592, 1.703], [7.391, 9.578, 2.069], [2.57, 0.069, 9.058]]}}, "structure_relaxed_by_dft": {"cubic_cell_side_angstrom": 10.605, "positions_angstrom": {"Al": [[5.605, 5.588, 3.549], [3.694, 1.273, 1.037], [5.606, 3.131, 2.676], [0.367, 10.324, 4.76], [3.402, 8.838, 0.918], [2.341, 3.112, 9.869]], "O": [[1.879, 5.284, 2.124], [6.229, 5.882, 9.987], [1.022, 6.576, 5.371], [10.045, 0.529, 6.315], [9.794, 6.162, 9.201], [8.102, 8.148, 2.377], [7.71, 10.052, 6.786], [8.525, 5.396, 2.031], [1.09, 0.144, 8.348], [3.56, 10.318, 2.134], [10.537, 0.853, 3.562], [3.979, 5.451, 0.546], [10.493, 7.095, 2.053], [3.227, 3.371, 8.418], [6.26, 3.562, 8.555], [4.792, 1.626, 2.738], [8.967, 2.853, 2.867], [10.334, 8.771, 4.746], [2.778, 9.447, 10.018], [7.948, 8.053, 8.509], [6.023, 9.773, 2.981], [3.11, 3.087, 1.007], [1.746, 0.148, 5.707], [1.474, 6.117, 7.988], [1.005, 4.202, 9.835], [4.813, 7.976, 0.429], [5.743, 1.388, 7.042], [7.139, 1.246, 9.394], [7.098, 9.724, 0.499], [5.942, 9.682, 8.796], [5.003, 0.705, 0.107], [1.343, 6.689, 10.532], [2.399, 7.892, 1.956], [4.315, 4.359, 2.938], [8.132, 1.153, 4.738], [5.31, 6.363, 4.984], [5.882, 8.148, 6.75], [2.556, 4.651, 6.134], [5.937, 6.316, 2.05], [3.61, 2.322, 5.978], [9.531, 7.147, 6.736], [9.158, 6.54, 4.236], [8.147, 2.105, 7.206], [7.717, 5.546, 7.809], [3.338, 7.199, 6.465], [6.8, 3.291, 1.423], [8.314, 0.266, 2.351], [4.518, 0.123, 4.953], [5.13, 5.733, 7.584], [6.743, 4.166, 3.684], [3.554, 0.27, 7.727], [1.223, 2.461, 7.012], [2.523, 1.336, 10.141]], "Si": [[2.091, 6.16, 6.507], [0.954, 0.872, 6.915], [4.728, 0.07, 3.328], [9.03, 6.831, 2.645], [9.019, 1.3, 3.358], [6.316, 5.176, 8.526], [4.931, 6.871, 6.445], [6.883, 8.977, 7.704], [4.314, 0.934, 6.416], [8.779, 6.726, 8.083], [5.29, 6.466, 0.582], [0.748, 5.736, 9.379], [1.369, 6.759, 1.536], [6.285, 0.033, 10.054], [6.771, 2.12, 8.086], [8.418, 0.806, 6.289], [7.892, 3.973, 2.418], [2.674, 3.256, 6.918], [10.171, 7.276, 5.276], [3.258, 4.594, 1.69], [7.391, 9.579, 2.069], [2.568, 0.061, 9.042]]}}, "run_times": ["a learned potential's quench at 7 K/ps in LAMMPS, 4 melts to a run, 4 runs (399 to 401 atoms): 4,444 to 4,492 s each on 4 vCPUs (AMD EPYC).", "a learned potential's quench of 6 small cells in LAMMPS (79 atoms): 210 s on 4 vCPUs (AMD EPYC).", "r²SCAN relaxation, 6 runs (79 to 81 atoms): 14 to 85 s each on 16 vCPUs (AMD EPYC, Intel Xeon).", "r²SCAN single point, 6 runs (79 to 81 atoms): 8 to 16 s each on 16 vCPUs (AMD EPYC).", "HSE06 single point, 6 runs (79 to 81 atoms): 15 to 22 s each on 16 vCPUs (AMD EPYC, Intel Xeon)."]}